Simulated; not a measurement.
{"series": "The slip by 1/3[-1 2 -1 0] on (1 0 -1 0) in hcp Re, by normal strain", "what_changes": "the normal strain", "about": "These values are gathered from the members' own records, and the series may have further members that aren't given here. A pair of members is compared in the methods that have both. The methods disagree on it if two put it in opposite orders, each by more than any stated margin, and it's otherwise too close to tell if one is within that margin. Signs are counted likewise. A percentage is null where the mean size is within the margin. Agreement between methods doesn't show that they're right.", "quantities": [{"quantity": "the highest energy on the straight path, in mJ/m²", "methods_and_checks": [{"for": ["−3% of normal strain", "+3% of normal strain"], "about": "r²SCAN relaxed a member in the DFT code, with plane waves and PAW, and any other functional is a single point on that structure, scaled to its own volume but for HSE06 and TASK. The strain lies along the normal, with the plane's lattice held. Every functional's energy is at r²SCAN's constant normal stress, and counts the work done against that, which is most of the strain's effect, so their agreement on it says little. The energy of slip hasn't been checked against measurements. The effect of strain or of carriers hasn't been checked against measurements."}, {"for": ["none"], "about": "r²SCAN relaxed a member in the DFT code, with plane waves and PAW, and any other functional is a single point on that structure, scaled to its own volume but for HSE06 and TASK. The energy of slip hasn't been checked against measurements."}], "members": [{"member": "−3% of normal strain", "r2SCAN": 1393.0, "PBEsol": 1458.0, "RPBE": 1356.0, "LDA": 1469.0}, {"member": "none", "r2SCAN": 950.0, "PBEsol": 1020.0, "RPBE": 913.0, "LDA": 1041.0}, {"member": "+3% of normal strain", "r2SCAN": 637.0, "PBEsol": 704.0, "RPBE": 607.0, "LDA": 729.0}], "agreement": {"margin": 5.0, "all methods": {"on_each_member's_sign": {"agree": 3, "disagree": 0}, "on_each_pair's_order": {"agree": 3, "disagree": 0}}, "PBEsol against r2SCAN": {"on_each_member's_sign": {"agree": 3, "disagree": 0}, "on_each_pair's_order": {"agree": 3, "disagree": 0}, "mean_difference": 67.3, "mean_absolute_difference_as_percent_of_the_mean_size": 6.8, "mean_absolute_difference_in_changes_between_members_as_percent_of_their_mean_size": 0.7}, "RPBE against r2SCAN": {"on_each_member's_sign": {"agree": 3, "disagree": 0}, "on_each_pair's_order": {"agree": 3, "disagree": 0}, "mean_difference": -34.7, "mean_absolute_difference_as_percent_of_the_mean_size": 3.5, "mean_absolute_difference_in_changes_between_members_as_percent_of_their_mean_size": 0.9}, "LDA against r2SCAN": {"on_each_member's_sign": {"agree": 3, "disagree": 0}, "on_each_pair's_order": {"agree": 3, "disagree": 0}, "mean_difference": 86.3, "mean_absolute_difference_as_percent_of_the_mean_size": 8.7, "mean_absolute_difference_in_changes_between_members_as_percent_of_their_mean_size": 2.1}}}]}